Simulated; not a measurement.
{"material": "P-3m1 CaZn₂P₂(0001) on P6₃/mmc WS₂(0001)", "family": "junctions of semiconductors and insulators", "design": {"substrate": "WS2", "film": "CaZn2P2", "fit": 1}, "method": "One abrupt interface between two stoichiometric slabs in vacuum, at 0 K, with the film strained to the substrate. Indices are on the axes of each space group's standard setting. Each crystal was relaxed beforehand in r²SCAN+rVV10 in VASP. The learned potential PET-MAD ranked its faces and endings, and with D3 chose the arrangement, and but for magnetic metals and some other magnets set the film's thinning and inner displacements and each slab's far face, which DFT holds as they are. r²SCAN+rVV10 in our DFT code (PAW, 480 eV, dipole correction) relaxed up to 6 Å on each side of the interface, and the same atoms of each slab alone, for up to three pairs of endings. The values are those of the pair with the highest work of separation less the cost of its two cuts, which is the potential's less what the bare slabs gain in DFT. Band edges are those of the unstrained bulk crystals in HSE06, plus any spin–orbit shift from r²SCAN in VASP, lined up by the atoms' potentials in each slab's middle, and followed to the interface along any field there.", "check_against_measurements": {"summary": "The valence offsets were compared with published measurements on 103 pairs, whatever face was measured, and the conduction offsets on 40, many of them derived from measured gaps. They were 0.91 and 0.93 eV off (root mean square). Half of the valence offsets were within 0.38 eV, but 19 missed by over 1 eV, and the worst by 3.9 eV. Sorted afterwards, those with a face that is said to be made neutral by a partly filled plane, or with a warning of a field, did no better than predicting no change, and those with a gap of over 6 eV were about 1.2 eV off. The work and the dipole are unchecked. About a fifth of the library was added after this comparison: most of its magnets, ordered alloys and semimetals, every crystal of over 24 atoms, and those with Pr, Nd or a noble gas.", "properties": {"valence offset": {"bar": "missed, with a mean error in a change of 0.92 eV, against a bar of 0.35 and 1.76 for predicting no change", "least_change_taken_as_resolved": "0.95 eV"}, "conduction offset": {"bar": "missed, with a mean error in a change of 0.70 eV, against a bar of 0.35 and 1.42 for predicting no change", "least_change_taken_as_resolved": "0.95 eV"}}}, "warnings": ["Nothing tests how far the two crystals would react in time, or whether this interface could be grown. Other faces, endings or oxygen contents can give very different values."], "substrate": {"formula": "WS2", "space_group": "P6_3/mmc", "lattice_lengths_A": [3.167, 3.167, 12.419], "face": "(0001)", "cells_in_the_ending": 1, "outer_planes_before_relaxing": "S, W at 1.6 Å", "on_the_relaxed_bare_face": "each element's outermost atom lies at a depth of 0.0 Å for S and 1.6 Å for W", "hse06_gap_eV": 1.5, "r2scan_rvv10_gap_without_spin_orbit_coupling_eV": 1.11, "spin_orbit_coupling_included": true, "bare_ionisation_energy_eV": 5.46, "bare_electron_affinity_eV": 3.95}, "film": {"formula": "CaZn2P2", "space_group": "P-3m1", "lattice_lengths_A": [4.004, 4.004, 6.79], "face": "(0001)", "cells_in_the_ending": 1, "outer_planes_before_relaxing": "Zn, P at 0.7 Å, Ca at 2.5 Å", "on_the_relaxed_bare_face": "each element's outermost atom lies at a depth of 0.0 Å for Zn, 0.3 Å for P and 2.2 Å for Ca", "note": "The lattice lengths are the unstrained crystal's, and the bare levels the strained film's.", "hse06_gap_eV": 1.5, "r2scan_rvv10_gap_without_spin_orbit_coupling_eV": 1.08, "spin_orbit_coupling_included": true, "bare_ionisation_energy_eV": 5.02, "bare_electron_affinity_eV": 3.53}, "fit": "4 cells of CaZn₂P₂(0001) on 7 of WS₂(0001), with [1-210] along [5-4-10], in 60.8 Å² and 164 atoms; the film is strained by +4.7% and +4.7% in the plane and −2.5% along its normal", "values": {"valence_offset_eV": 0.68, "conduction_offset_eV": 0.67, "work_of_separation_J_per_m2": 0.36, "shortest_distance_across_A": 3.0, "interface_dipole_eV": 0.24, "alignment": "staggered (type II), with the lower conduction edge in WS₂ and the higher valence edge in CaZn₂P₂"}, "standard_errors": {}, "definitions": {"valence_offset_eV": "The film's valence edge less the substrate's.", "conduction_offset_eV": "The film's conduction edge less the substrate's.", "work_of_separation_J_per_m2": "The energy to part the interface into two relaxed slabs, with the film still strained.", "shortest_distance_across_A": "The shortest distance between an atom of the substrate and one of the film.", "interface_dipole_eV": "How far joining raises the film's levels against the substrate's, from where a common vacuum level puts them."}, "search": ["the learned potential PET-MAD, with D3's dispersion, relaxed 32 placings, and has a work of separation of 0.53 J/m² for this one", "WS₂ ends, before relaxing and in one cell of its face, in S, W at 1.6 Å", "CaZn₂P₂ ends, before relaxing and in one cell of its face, in Zn, P at 0.7 Å, Ca at 2.5 Å"], "other_endings": [], "bonding": "shortest distance across 3.00 Å (Zn–S, the film's atom first); contacts within 1.17 times their covalent radii and 0.7 Å of both atoms' shortest: none", "structure": {"cell_A": [[-1.584, 8.229, 0.0], [-6.335, -5.486, 0.0], [0.0, 0.0, 64.0]], "symbols": "S W S S W S S W S S W S S W S S W S S W S S W S S W S S W S S W S S W S S W S S W S S W S S W S S W S S W S S W S S W S S W S S W S S W S S W S S W S S W S S W S S W S Zn P Ca P Zn Zn P Ca P Zn Zn P Ca P Zn Zn P Ca P Zn Zn P Ca P Zn Zn P Ca P Zn Zn P Ca P Zn Zn P Ca P Zn Zn P Ca P Zn Zn P Ca P Zn Zn P Ca P Zn Zn P Ca P Zn Zn P Ca P Zn Zn P Ca P Zn Zn P Ca P Zn Zn P Ca P Zn", "substrate_atoms": 84, "positions_from_the_learned_potential_A": [[-3.17, -1.83, 7.64], [-4.75, -0.92, 9.2], [-3.17, -1.83, 10.76], [-4.75, -0.91, 13.81], [-3.17, -1.83, 15.37], [-4.75, -0.91, 16.94], [-3.17, -1.83, 20.02], [-4.75, -0.91, 21.58], [-3.17, -1.83, 23.15], [-4.76, -0.91, 26.2], [-3.17, -1.82, 27.74], [-4.74, -0.92, 29.32], [-4.75, 0.91, 7.64], [-6.34, 1.83, 9.2], [-4.75, 0.91, 10.76], [-6.33, 1.83, 13.81], [-4.75, 0.91, 15.37], [-6.33, 1.83, 16.94], [-4.75, 0.91, 20.02], [-6.33, 1.83, 21.58], [-4.75, 0.91, 23.15], [-6.33, 1.83, 26.2], [-4.75, 0.92, 27.77], [-6.33, 1.83, 29.33], [-1.58, 0.91, 7.64], [-3.17, 1.83, 9.2], [-1.58, 0.91, 10.76], [-3.17, 1.83, 13.81], [-1.58, 0.91, 15.37], [-3.17, 1.83, 16.94], [-1.58, 0.91, 20.02], [-3.17, 1.83, 21.58], [-1.58, 0.91, 23.15], [-3.16, 1.84, 26.21], [-1.59, 0.92, 27.79], [-3.19, 1.85, 29.35], [-3.17, 3.66, 7.64], [-4.75, 4.57, 9.2], [-3.17, 3.66, 10.76], [-4.75, 4.57, 13.81], [-3.17, 3.66, 15.37], [-4.75, 4.57, 16.94], [-3.17, 3.66, 20.02], [-4.75, 4.57, 21.58], [-3.17, 3.66, 23.15], [-4.74, 4.57, 26.19], [-3.15, 3.67, 27.77], [-4.74, 4.59, 29.3], [-6.33, 3.66, 7.64], [-6.34, -3.66, 9.2], [-6.33, 3.66, 10.76], [-6.33, -3.66, 13.81], [-6.33, 3.66, 15.37], [-6.33, -3.66, 16.94], [-6.33, 3.66, 20.02], [-6.33, -3.66, 21.58], [-6.33, 3.66, 23.15], [-6.34, -3.66, 26.22], [-6.33, 3.65, 27.77], [-6.32, -3.68, 29.35], [-6.33, -1.83, 7.64], [-1.58, 4.57, 9.2], [-6.33, -1.83, 10.76], [-1.58, 4.57, 13.81], [-6.33, -1.83, 15.37], [-1.58, 4.57, 16.94], [-6.33, -1.83, 20.02], [-1.58, 4.57, 21.58], [-6.33, -1.83, 23.15], [-1.57, 4.57, 26.21], [-6.33, -1.83, 27.78], [-1.56, 4.6, 29.34], [-1.58, 6.4, 7.64], [-1.58, -0.92, 9.2], [-1.58, 6.4, 10.76], [-1.58, -0.91, 13.81], [-1.58, 6.4, 15.37], [-1.58, -0.91, 16.94], [-1.58, 6.4, 20.02], [-1.58, -0.91, 21.58], [-1.58, 6.4, 23.15], [-1.57, -0.9, 26.2], [-1.58, 6.41, 27.77], [-1.6, -0.92, 29.32], [-1.42, 2.86, 56.36], [-3.8, 2.4, 56.06], [-2.21, 0.58, 54.2], [-1.42, 2.86, 52.48], [-3.79, 2.41, 51.82], [-1.42, 2.86, 50.01], [-3.79, 2.41, 49.35], [-2.21, 0.58, 47.61], [-1.42, 2.86, 45.86], [-3.79, 2.41, 45.2], [-1.42, 2.86, 43.39], [-3.79, 2.41, 42.73], [-2.21, 0.58, 40.99], [-1.42, 2.86, 39.24], [-3.79, 2.41, 38.58], [-1.42, 2.86, 36.77], [-3.79, 2.4, 36.13], [-2.2, 0.58, 34.36], [-1.43, 2.86, 32.64], [-3.76, 2.36, 32.08], [-5.38, 4.23, 56.36], [-6.17, -4.45, 56.06], [-6.17, 1.95, 54.2], [-5.38, 4.24, 52.48], [-6.17, -4.45, 51.82], [-5.38, 4.23, 50.01], [-6.17, -4.45, 49.35], [-6.17, 1.95, 47.61], [-5.38, 4.24, 45.86], [-6.17, -4.45, 45.2], [-5.38, 4.23, 43.39], [-6.17, -4.45, 42.73], [-6.17, 1.95, 40.99], [-5.38, 4.24, 39.24], [-6.17, -4.45, 38.58], [-5.38, 4.23, 36.77], [-6.17, -4.45, 36.13], [-6.17, 1.95, 34.35], [-5.37, 4.22, 32.6], [-6.16, -4.4, 32.07], [-2.21, 6.98, 56.36], [-3.0, -1.71, 56.06], [-3.0, 4.7, 54.2], [-2.21, 6.98, 52.48], [-3.0, -1.71, 51.82], [-2.21, 6.98, 50.01], [-3.0, -1.71, 49.35], [-3.0, 4.69, 47.61], [-2.21, 6.98, 45.86], [-3.0, -1.71, 45.2], [-2.21, 6.98, 43.39], [-3.0, -1.71, 42.73], [-3.0, 4.69, 40.99], [-2.21, 6.98, 39.24], [-3.0, -1.71, 38.58], [-2.21, 6.98, 36.77], [-3.0, -1.71, 36.13], [-3.0, 4.68, 34.36], [-2.2, 7.0, 32.61], [-2.99, -1.71, 32.21], [-4.59, 0.12, 56.36], [-6.96, -0.34, 56.06], [-5.38, -2.16, 54.2], [-4.58, 0.12, 52.48], [-6.96, -0.34, 51.82], [-4.59, 0.12, 50.01], [-6.96, -0.34, 49.35], [-5.38, -2.17, 47.61], [-4.58, 0.12, 45.86], [-6.96, -0.34, 45.2], [-4.59, 0.12, 43.39], [-6.96, -0.34, 42.73], [-5.38, -2.17, 40.99], [-4.58, 0.12, 39.24], [-6.96, -0.34, 38.58], [-4.59, 0.12, 36.77], [-6.96, -0.34, 36.13], [-5.39, -2.17, 34.36], [-4.6, 0.11, 32.61], [-7.01, -0.35, 32.11]], "relaxed_positions_A": [[-3.17, -1.83, 7.64], [-4.75, -0.92, 9.2], [-3.17, -1.83, 10.76], [-4.75, -0.91, 13.81], [-3.17, -1.83, 15.37], [-4.75, -0.91, 16.94], [-3.17, -1.83, 20.02], [-4.75, -0.91, 21.58], [-3.17, -1.83, 23.15], [-4.76, -0.92, 26.19], [-3.17, -1.83, 27.74], [-4.75, -0.93, 29.32], [-4.75, 0.91, 7.64], [-6.34, 1.83, 9.2], [-4.75, 0.91, 10.76], [-6.33, 1.83, 13.81], [-4.75, 0.91, 15.37], [-6.33, 1.83, 16.94], [-4.75, 0.91, 20.02], [-6.33, 1.83, 21.58], [-4.75, 0.91, 23.15], [-6.33, 1.82, 26.2], [-4.75, 0.91, 27.77], [-6.33, 1.82, 29.34], [-1.58, 0.91, 7.64], [-3.17, 1.83, 9.2], [-1.58, 0.91, 10.76], [-3.17, 1.83, 13.81], [-1.58, 0.91, 15.37], [-3.17, 1.83, 16.94], [-1.58, 0.91, 20.02], [-3.17, 1.83, 21.58], [-1.58, 0.91, 23.15], [-3.17, 1.82, 26.21], [-1.59, 0.91, 27.77], [-3.18, 1.83, 29.34], [-3.17, 3.66, 7.64], [-4.75, 4.57, 9.2], [-3.17, 3.66, 10.76], [-4.75, 4.57, 13.81], [-3.17, 3.66, 15.37], [-4.75, 4.57, 16.94], [-3.17, 3.66, 20.02], [-4.75, 4.57, 21.58], [-3.17, 3.66, 23.15], [-4.75, 4.56, 26.19], [-3.17, 3.66, 27.77], [-4.74, 4.58, 29.31], [-6.33, 3.66, 7.64], [-6.34, -3.66, 9.2], [-6.33, 3.66, 10.76], [-6.33, -3.66, 13.81], [-6.33, 3.66, 15.37], [-6.33, -3.66, 16.94], [-6.33, 3.66, 20.02], [-6.33, -3.66, 21.58], [-6.33, 3.66, 23.15], [-6.34, -3.66, 26.21], [-6.33, 3.65, 27.76], [-6.32, -3.67, 29.34], [-6.33, -1.83, 7.64], [-1.58, 4.57, 9.2], [-6.33, -1.83, 10.76], [-1.58, 4.57, 13.81], [-6.33, -1.83, 15.37], [-1.58, 4.57, 16.94], [-6.33, -1.83, 20.02], [-1.58, 4.57, 21.58], [-6.33, -1.83, 23.15], [-1.58, 4.57, 26.21], [-6.33, -1.84, 27.77], [-1.58, 4.58, 29.34], [-1.58, 6.4, 7.64], [-1.58, -0.92, 9.2], [-1.58, 6.4, 10.76], [-1.58, -0.91, 13.81], [-1.58, 6.4, 15.37], [-1.58, -0.91, 16.94], [-1.58, 6.4, 20.02], [-1.58, -0.91, 21.58], [-1.58, 6.4, 23.15], [-1.58, -0.91, 26.19], [-1.59, 6.4, 27.77], [-1.6, -0.92, 29.32], [-1.42, 2.86, 56.47], [-3.79, 2.4, 56.17], [-2.21, 0.58, 54.31], [-1.42, 2.86, 52.59], [-3.79, 2.41, 51.93], [-1.42, 2.86, 50.12], [-3.79, 2.41, 49.46], [-2.21, 0.58, 47.72], [-1.42, 2.86, 45.97], [-3.79, 2.41, 45.31], [-1.42, 2.86, 43.5], [-3.79, 2.41, 42.84], [-2.21, 0.58, 41.1], [-1.42, 2.86, 39.35], [-3.79, 2.41, 38.69], [-1.42, 2.86, 36.88], [-3.79, 2.4, 36.22], [-2.2, 0.59, 34.48], [-1.42, 2.87, 32.67], [-3.78, 2.39, 32.24], [-5.38, 4.23, 56.47], [-6.17, -4.45, 56.17], [-6.17, 1.95, 54.31], [-5.38, 4.24, 52.59], [-6.17, -4.45, 51.93], [-5.38, 4.23, 50.12], [-6.17, -4.45, 49.46], [-6.17, 1.95, 47.72], [-5.38, 4.24, 45.97], [-6.17, -4.45, 45.31], [-5.38, 4.23, 43.5], [-6.17, -4.45, 42.84], [-6.17, 1.95, 41.1], [-5.38, 4.24, 39.35], [-6.17, -4.45, 38.69], [-5.38, 4.23, 36.88], [-6.17, -4.46, 36.22], [-6.17, 1.95, 34.48], [-5.38, 4.23, 32.65], [-6.17, -4.44, 32.24], [-2.21, 6.98, 56.47], [-3.0, -1.71, 56.17], [-3.0, 4.7, 54.31], [-2.21, 6.98, 52.59], [-3.0, -1.71, 51.93], [-2.21, 6.98, 50.12], [-3.0, -1.71, 49.46], [-3.0, 4.69, 47.72], [-2.21, 6.98, 45.97], [-3.0, -1.71, 45.31], [-2.21, 6.98, 43.5], [-3.0, -1.71, 42.84], [-3.0, 4.69, 41.1], [-2.21, 6.98, 39.35], [-3.0, -1.71, 38.69], [-2.21, 6.98, 36.88], [-3.0, -1.71, 36.21], [-3.0, 4.68, 34.48], [-2.2, 6.99, 32.66], [-3.0, -1.71, 32.33], [-4.59, 0.12, 56.47], [-6.96, -0.34, 56.17], [-5.38, -2.16, 54.31], [-4.58, 0.12, 52.59], [-6.96, -0.34, 51.93], [-4.58, 0.12, 50.12], [-6.96, -0.34, 49.46], [-5.38, -2.17, 47.72], [-4.58, 0.12, 45.97], [-6.96, -0.34, 45.31], [-4.58, 0.12, 43.5], [-6.96, -0.34, 42.84], [-5.38, -2.17, 41.1], [-4.58, 0.12, 39.35], [-6.96, -0.34, 38.69], [-4.58, 0.12, 36.88], [-6.96, -0.34, 36.22], [-5.39, -2.17, 34.48], [-4.59, 0.13, 32.66], [-6.97, -0.34, 32.27]], "largest_force_eV_per_A": 0.048}, "notes_on_the_results": {"warnings": ["In the slab of CaZn₂P₂, the elements' potentials have shifted from the bulk's by amounts that differ by 0.32 eV, and their mean places its edges."]}, "run_times": ["structure search with the learned potential PET-MAD and D3 (164 atoms): 158 s on 16 vCPUs (AMD EPYC).", "r²SCAN+rVV10 potentials and edges of a bulk crystal in our DFT code, 2 runs (5 to 6 atoms): 6 to 7 s each on 16 vCPUs (AMD EPYC).", "HSE06 band edges of a bulk crystal in our DFT code, 2 runs (5 to 6 atoms): 8 to 10 s each on 16 vCPUs (AMD EPYC).", "r²SCAN+rVV10 relaxation of a slab in our DFT code, 3 runs (80 to 164 atoms): 41 to 250 s each on 16 vCPUs (Intel Xeon).", "r²SCAN+rVV10 single point of a slab in our DFT code (164 atoms): 259 s on 60 vCPUs (AMD EPYC).", "r²SCAN+rVV10 single point of a slab in our DFT code, 2 runs (80 to 84 atoms): 80 to 147 s each on 16 vCPUs (Intel Xeon)."]}